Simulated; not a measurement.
{"material": "amorphous Si₆₉Ta₂₁Al₁₀ oxynitride with 20% N", "family": "silicate, aluminate and oxynitride glasses", "design": {"Al": 10, "Mg": 0, "Sr": 0, "La": 0, "Y": 0, "Sc": 0, "Ta": 21, "Ti": 0, "nitrogen": 20}, "nominal_atomic_percent": {"Si": 24.06, "Ta": 7.32, "Al": 3.49, "O": 52.11, "N": 13.03}, "method": "One small cell of this glass, which a learned potential quenched from the melt. r²SCAN in the DFT code relaxed the atoms without spin, in a cell whose volume the potential had set, and HSE06 was run on the result. A gap lies between a cell's highest filled and lowest empty levels at Γ, so tail and defect states count. The formation energy is from the elements' crystals and O₂ and N₂ molecules, with no correction. The quench is many orders of magnitude faster than any real melt's, and the glass has no hydrogen or pores, so a deposited film may be denser or lighter. This composition may crystallise, unmix or lose nitrogen when it is really melted.", "check_against_measurements": "None of these values has been checked against measurements.", "atoms_in_the_cell": {"Al": 2, "N": 10, "O": 41, "Si": 19, "Ta": 6}, "shows_crystalline_order": false, "formation_energy_ev_per_atom": -2.477, "r2scan_gap_ev": 2.111, "hse06_gap_ev": 3.068, "relaxation": {"converged": true, "steps": 9, "energy_change_ev": -0.165, "largest_force_left_ev_per_angstrom": 0.02}, "structure_from_the_learned_potential": {"cubic_cell_side_angstrom": 10.418, "positions_angstrom": {"Al": [[0.357, 9.901, 6.796], [2.97, 8.994, 7.935]], "N": [[2.921, 8.678, 9.828], [7.614, 1.054, 1.032], [3.096, 7.444, 6.942], [8.327, 2.827, 9.149], [3.707, 8.474, 2.329], [5.571, 1.827, 10.39], [0.262, 7.539, 10.13], [8.82, 8.747, 1.438], [7.015, 0.468, 8.573], [9.316, 4.69, 4.775]], "O": [[8.654, 8.783, 8.997], [9.521, 6.319, 2.428], [5.899, 0.902, 5.591], [1.676, 6.05, 1.564], [6.568, 4.383, 0.216], [6.765, 5.31, 3.297], [10.041, 4.939, 0.052], [8.175, 4.967, 7.913], [2.313, 3.15, 8.352], [0.747, 6.045, 6.378], [5.619, 8.717, 4.217], [1.103, 0.991, 6.338], [7.689, 1.732, 3.813], [9.827, 0.873, 2.474], [0.758, 10.013, 0.606], [8.23, 7.699, 4.169], [5.75, 9.417, 0.43], [1.219, 9.571, 8.345], [5.03, 7.306, 8.828], [5.628, 6.512, 6.271], [2.191, 6.908, 4.316], [3.915, 3.931, 10.287], [4.078, 5.039, 7.869], [3.683, 10.344, 4.514], [0.939, 8.595, 5.886], [1.477, 3.83, 5.29], [4.402, 6.348, 1.09], [3.948, 10.196, 7.177], [5.244, 0.364, 2.494], [10.149, 3.565, 7.065], [0.142, 8.825, 3.112], [4.194, 5.361, 3.627], [1.993, 5.516, 9.453], [7.703, 2.721, 6.337], [5.153, 3.438, 2.15], [9.141, 10.272, 6.914], [7.138, 8.778, 6.796], [3.642, 2.098, 6.018], [8.828, 3.291, 2.075], [8.01, 6.647, 10.31], [5.795, 3.383, 4.673]], "Si": [[4.449, 6.576, 7.462], [9.248, 7.862, 2.872], [7.97, 9.792, 7.89], [5.417, 4.35, 3.44], [8.981, 7.957, 10.322], [10.142, 9.836, 1.854], [5.281, 3.39, 0.527], [3.094, 4.428, 9.012], [4.49, 9.589, 3.324], [1.774, 7.238, 5.866], [8.546, 3.372, 7.53], [8.438, 1.707, 2.348], [1.248, 8.937, 9.891], [5.968, 0.512, 1.045], [0.154, 4.655, 5.841], [7.259, 1.58, 9.72], [6.784, 2.166, 5.113], [4.317, 0.61, 5.864], [0.888, 5.994, 0.116]], "Ta": [[8.235, 4.8, 9.814], [8.599, 4.849, 3.138], [4.517, 7.998, 0.179], [1.946, 2.561, 6.592], [3.121, 6.656, 2.663], [6.711, 7.782, 5.359]]}}, "structure_relaxed_by_dft": {"cubic_cell_side_angstrom": 10.418, "positions_angstrom": {"Al": [[0.359, 9.883, 6.834], [3.017, 8.992, 7.973]], "N": [[2.947, 8.648, 9.859], [7.603, 1.025, 1.045], [3.092, 7.445, 6.956], [8.276, 2.808, 9.146], [3.709, 8.459, 2.342], [5.554, 1.811, 10.404], [0.264, 7.534, 10.142], [8.841, 8.786, 1.41], [6.969, 0.398, 8.592], [9.282, 4.712, 4.772]], "O": [[8.679, 8.759, 8.963], [9.572, 6.392, 2.426], [5.902, 0.904, 5.591], [1.682, 6.046, 1.556], [6.525, 4.376, 0.151], [6.774, 5.362, 3.304], [10.049, 4.917, 0.05], [8.194, 4.962, 7.93], [2.304, 3.17, 8.309], [0.759, 6.009, 6.374], [5.638, 8.71, 4.217], [1.125, 0.977, 6.4], [7.704, 1.707, 3.82], [9.849, 0.946, 2.436], [0.779, 10.021, 0.6], [8.269, 7.732, 4.157], [5.757, 9.397, 0.497], [1.246, 9.529, 8.366], [5.059, 7.321, 8.796], [5.629, 6.522, 6.254], [2.196, 6.912, 4.332], [3.886, 3.923, 10.288], [4.081, 5.036, 7.868], [3.682, 10.283, 4.564], [0.893, 8.569, 5.899], [1.437, 3.787, 5.258], [4.372, 6.354, 1.08], [3.953, 10.222, 7.207], [5.218, 0.378, 2.533], [10.124, 3.545, 7.044], [0.123, 8.922, 3.128], [4.215, 5.392, 3.657], [1.986, 5.521, 9.439], [7.686, 2.71, 6.34], [5.17, 3.47, 2.141], [9.148, 10.307, 6.936], [7.166, 8.763, 6.741], [3.649, 2.093, 5.963], [8.726, 3.341, 2.082], [8.012, 6.64, 10.31], [5.814, 3.386, 4.651]], "Si": [[4.455, 6.57, 7.449], [9.265, 7.928, 2.858], [7.969, 9.779, 7.886], [5.442, 4.384, 3.436], [8.974, 7.951, 10.312], [10.146, 9.896, 1.832], [5.258, 3.378, 0.52], [3.083, 4.426, 9.005], [4.474, 9.58, 3.336], [1.765, 7.236, 5.883], [8.535, 3.346, 7.542], [8.419, 1.725, 2.338], [1.274, 8.912, 9.919], [5.949, 0.509, 1.08], [0.137, 4.631, 5.83], [7.233, 1.54, 9.708], [6.794, 2.164, 5.098], [4.33, 0.598, 5.878], [0.881, 5.982, 0.116]], "Ta": [[8.219, 4.769, 9.821], [8.617, 4.926, 3.123], [4.557, 7.968, 0.166], [1.969, 2.547, 6.567], [3.113, 6.651, 2.673], [6.73, 7.757, 5.32]]}}, "run_times": ["a learned potential's quench at 7 K/ps in LAMMPS, 4 melts to a run, 4 runs (396 to 402 atoms): 3,632 to 4,669 s each on 4 vCPUs (AMD EPYC).", "a learned potential's quench of 6 small cells in LAMMPS (83 atoms): 229 s on 4 vCPUs (AMD EPYC).", "r²SCAN relaxation, 6 runs (78 to 83 atoms): 28 to 48 s each on 16 vCPUs (AMD EPYC).", "r²SCAN single point, 6 runs (78 to 83 atoms): 5 to 16 s each on 16 vCPUs (AMD EPYC, Intel Xeon).", "HSE06 single point, 6 runs (78 to 83 atoms): 12 to 32 s each on 16 vCPUs (AMD EPYC, Intel Xeon)."]}